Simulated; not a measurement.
{"formula": "In2SiS3", "space_group": "P-1", "property": "Seebeck coefficient against doping and temperature", "of": {"carriers": "holes"}, "method": {"name": "Boltzmann equation at a constant relaxation time, on HSE06's bands with spin–orbit coupling, as our own script fitted them to its levels and r²SCAN's", "program": "The DFT code and BoltzTraP2 26.3.1", "known_error": "In our tests on 16 doped crystals with gaps under 1 eV in r²SCAN, it missed 66 measured coefficients by 20 μV/K in the median, and nine in ten by under 70."}, "notes": ["BoltzTraP2 interpolated the bands from 596 k-points that symmetry leaves distinct, and misses further points near the edges by about 1 meV.", "Each mass is that of one parabolic band with as many holes and the same conductivity or Seebeck coefficient. Those are of the holes alone, and count the undoped crystal's own among them.", "The values without an axis are for grains of all orientations side by side. In so low a symmetry the axes are the conductivity's principal ones, which are found anew at each doping and temperature.", "While one sign of carrier conducts, the coefficient depends on how the relaxation time changes with energy, and not on its length. The second set of values has scattering in proportion to the density of states, which in doped crystals missed measurements by more, nearly always falling short, and sometimes had the wrong sign.", "The highest power factor is sought among the dopings of 10¹⁷ to 10²¹ per cm³ that give the coefficient the carriers' own sign, and leave the Fermi level within 0.5 eV of the gap.", "Doping only moves the Fermi level in the static crystal's bands, which is crude at 10²¹ per cm³. Phonon drag and polarons are left out, and whether the crystal can be so doped or so heated isn't calculated."], "caution": "Some of these results are doubtful; see the notes after them.", "structure": {"cell": {"a": 6.379, "b": 6.73, "c": 8.462, "alpha": 107.47, "beta": 94.14, "gamma": 116.65}, "sites": [["In", "2i", 0.0952, 0.361, 0.1767], ["In", "2i", 0.3612, 0.2504, 0.5639], ["Si", "2i", 0.4534, 0.0316, 0.1673], ["S", "2i", 0.1092, 0.9488, 0.2095], ["S", "2i", 0.279, 0.8249, 0.6094], ["S", "2i", 0.4385, 0.728, 0.9718]], "relaxed_in": "r²SCAN+rVV10", "starting_structure": "a guess, made by putting other elements into another crystal's structure, and relaxing or resizing it with learned potentials"}, "values": {"net_doping_per_cm3": [1e+18, 1e+19, 1e+20, 1e+21], "seebeck_coefficient_microvolt_per_K": {"300 K": [452, 256, 83, 17], "600 K": [527, 330, 142, 34], "900 K": [536, 375, 184, 52]}, "seebeck_coefficient_with_scattering_by_density_of_states_microvolt_per_K": {"300 K": [426, 231, 63, -5], "600 K": [496, 299, 112, -5], "900 K": [519, 338, 146, -1]}, "seebeck_coefficient_by_axis_microvolt_per_K": {"best conducting": {"300 K": [449, 252, 80, 19], "600 K": [523, 325, 138, 37], "900 K": [541, 370, 180, 56]}, "second": {"300 K": [452, 255, 84, 16], "600 K": [528, 331, 144, 31], "900 K": [522, 377, 186, 48]}, "third": {"300 K": [477, 279, 98, 13], "600 K": [551, 353, 160, 30], "900 K": [566, 395, 200, 49]}}, "conductivity_over_relaxation_time_1e18_per_ohm_m_s": {"300 K": [0.062, 0.62, 6.0, 41], "600 K": [0.06, 0.59, 5.8, 40], "900 K": [0.06, 0.57, 5.5, 38]}, "conductivity_over_relaxation_time_by_axis_1e18_per_ohm_m_s": {"best conducting": {"300 K": [0.1, 1.0, 9.4, 61], "600 K": [0.094, 0.94, 8.9, 59], "900 K": [0.092, 0.87, 8.3, 57]}, "second": {"300 K": [0.072, 0.72, 7.0, 48], "600 K": [0.07, 0.7, 6.8, 47], "900 K": [0.071, 0.67, 6.5, 45]}, "third": {"300 K": [0.012, 0.13, 1.5, 14], "600 K": [0.014, 0.15, 1.6, 13], "900 K": [0.016, 0.15, 1.6, 13]}}, "undoped_seebeck_coefficient_microvolt_per_K": {"600 K": -12, "900 K": 9}, "undoped_seebeck_coefficient_with_scattering_by_density_of_states_microvolt_per_K": {"600 K": 347, "900 K": 293}, "undoped_seebeck_coefficient_by_axis_microvolt_per_K": {"best conducting": {"600 K": -282, "900 K": -186}, "second": {"600 K": 402, "900 K": 308}, "third": {"600 K": 228, "900 K": 170}}, "undoped_conductivity_over_relaxation_time_1e18_per_ohm_m_s": {"600 K": 0.0004, "900 K": 0.018}, "undoped_conductivity_over_relaxation_time_by_axis_1e18_per_ohm_m_s": {"best conducting": {"600 K": 0.0007, "900 K": 0.032}, "second": {"600 K": 0.00041, "900 K": 0.018}, "third": {"600 K": 8.1e-05, "900 K": 0.0041}}, "undoped_carriers_of_each_sign_per_cm3": {"600 K": 3400000000000000.0, "900 K": 1.7e+17}, "fermi_level_below_the_valence_band_top_eV": {"300 K": [-0.08, -0.01, 0.1, 0.5], "600 K": [-0.2, -0.08, 0.08, 0.49], "900 K": [-0.34, -0.16, 0.05, 0.47]}, "conductivity_mass_in_electron_masses": {"300 K": [0.46, 0.46, 0.47, 0.69], "600 K": [0.47, 0.47, 0.49, 0.71], "900 K": [0.5, 0.5, 0.51, 0.73]}, "seebeck_mass_in_electron_masses": {"300 K": [0.72, 0.71, 0.63, 0.56], "600 K": [0.65, 0.64, 0.61, 0.57], "900 K": [0.62, 0.62, 0.6, 0.59]}, "highest_power_factor_over_relaxation_time_1e10_W_per_m_K2_s": {"300 K": 5.1, "600 K": 12, "900 K": 19}, "doping_at_that_power_factor_per_cm3": {"300 K": 4e+19, "600 K": 9e+19, "900 K": 1e+20}, "seebeck_coefficient_at_that_power_factor_microvolt_per_K": {"300 K": 153, "600 K": 154, "900 K": 155}, "gap_of_these_bands_eV": 1.02}, "ground_state": {"method": "r²SCAN+rVV10", "program": "dft", "energy_above_hull_meV_per_atom": 83, "magnetic_order": "none"}, "notes_on_the_results": {"notes": ["The bands are r²SCAN's, corrected by a fit to HSE06's own levels at 40 k-points. Near the edges the fit misses a point that is left out of it by about 3 meV, on average.", "The bands have a gap of 1.02 eV, against a gap of 0.82 eV in r²SCAN with spin–orbit coupling.", "Within 0.3 eV of their top, the valence bands have maxima at the zone-boundary point k = (0.5, −0.5, 0) (one valley). Here k is in the reciprocal axes of the conventional cell. Valleys with a barrier of under 15 meV between them count as one.", "The undoped crystal's own electrons and holes change the coefficient by 10 μV/K or more up to 10¹⁸ per cm³ at 900 K, and the second set's often at heavier doping and lower temperature too. Those values hang on the gap, and on giving electrons and holes the same relaxation time.", "The undoped values hang on the gap, and the coefficient above all on the assumption that electrons and holes have the same relaxation time. At 600 K the two sets disagree even in its sign, so the bands alone don't settle it. At 600 K they hold only for a perfect crystal, since a real one's defects can outnumber so few carriers. At 300 K the gap is too wide for the sums to give them.", "The remaining notes are on the crystal's structure and ground state.", "The crystal's strongest bonds, judged by their lengths, formed layers before its relaxation, and now form a three-dimensional network.", "At its size, the gap in r²SCAN+rVV10 is typically 20 to 40% too narrow, by our tests, and can be under half the real one."]}, "run_times": {"this_property": ["r²SCAN single point (12 atoms, 48 k-points): 10 s on 4 vCPUs (Intel Xeon).", "r²SCAN single point (12 atoms, 144 k-points): 9 s on 16 vCPUs (AMD EPYC).", "r²SCAN single point with band energies, 3 runs (12 atoms, 90 k-points): from 9 s (bands at 61 k-points) to 11 s (bands at 252 k-points) on 16 vCPUs (AMD EPYC), summing to 29 s.", "r²SCAN+SOC single point with band energies, 8 runs (12 atoms, 80 k-points): from 17 s (bands at 10 k-points) to 53 s (bands at 132 k-points) on 16 vCPUs (AMD EPYC), summing to 4.5 min.", "Gaussian-process model of a hybrid's correction to the bands, 3 runs: 2 to 3 s each on 4 vCPUs (Intel Xeon), summing to 7 s.", "HSE06+SOC single point with band energies, 2 runs (12 atoms, 18 k-points, light settings): 89 s (bands at 12 k-points) and 1.7 min (bands at 18 k-points) on 16 vCPUs (AMD EPYC).", "BoltzTraP2, band interpolation and Boltzmann transport (12 atoms, 6 bands, 596 irreducible k-points): 6 s on 4 vCPUs (Intel Xeon).", "BoltzTraP2, band interpolation and search for valleys (12 atoms, 6 bands, 596 irreducible k-points): 5 s on 4 vCPUs (Intel Xeon).", "Together these used 2.2 vCPU-hours."]}}